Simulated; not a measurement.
{"series": "The size of La on a site of Hf in crystals with a gap, at the charge -1", "what_changes": "the host", "about": "These values are gathered from the members' own records, and the series may have further members that aren't given here. A pair of members is compared in the methods that have both. The methods disagree on it if two put it in opposite orders, each by more than any stated margin, and it's otherwise too close to tell if one is within that margin. Signs are counted likewise. A percentage is null where the mean size is within the margin. Agreement between methods doesn't show that they're right.", "quantities": [{"quantity": "the relaxation volume with the Fermi level tied to the valence band's edge, in Å³", "methods_and_checks": ["Plane-wave PAW DFT, from supercells' stresses, with each method on its own lattice. Against measurements, and as a share of their mean size, HSE06 missed the volumes of 12 dopants in Si, Ge, GaAs and diamond by 20% on average, the pressure shifts of 16 levels in Si, Ge, GaAs and InP by 19%, and the traceless dipoles of 6 defects in Si and diamond by 26%, with every clear sign right. Most of those levels' shifts are largely the band's own. No other host was checked, and so no oxide or nitride."], "members": [{"member": "monoclinic HfO2", "HSE06": 14.3, "DD-r²SCAN": 14.5, "r²SCAN": 14.6}, {"member": "polar Hf0.5Zr0.5O2 with its cations ordered", "HSE06": 14.5, "DD-r²SCAN": 14.7, "r²SCAN": 14.8}, {"member": "polar orthorhombic HfO2", "HSE06": 14.3, "DD-r²SCAN": 14.4, "r²SCAN": 14.5}, {"member": "zircon-type HfSiO4", "HSE06": 18.0, "DD-r²SCAN": 18.0, "r²SCAN": 18.2, "HSEsol": 17.4}], "agreement": {"margin": 0.7, "all methods": {"on_each_member's_sign": {"agree": 4, "disagree": 0}, "on_each_pair's_order": {"agree": 3, "disagree": 0, "too_close_to_tell": 3}}, "DD-r²SCAN against HSE06": {"on_each_member's_sign": {"agree": 4, "disagree": 0}, "on_each_pair's_order": {"agree": 3, "disagree": 0, "too_close_to_tell": 3}, "mean_difference": 0.125, "mean_absolute_difference_as_percent_of_the_mean_size": 0.8, "mean_absolute_difference_in_changes_between_members_as_percent_of_their_mean_size": 6.2}, "r²SCAN against HSE06": {"on_each_member's_sign": {"agree": 4, "disagree": 0}, "on_each_pair's_order": {"agree": 3, "disagree": 0, "too_close_to_tell": 3}, "mean_difference": 0.25, "mean_absolute_difference_as_percent_of_the_mean_size": 1.6, "mean_absolute_difference_in_changes_between_members_as_percent_of_their_mean_size": 3.5}}}]}